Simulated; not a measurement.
{"material": "Pnma IrGe(001) on F-43m BN(100)", "family": "metals on semiconductors and insulators", "design": {"substrate": "BN F-43m", "film": "IrGe", "fit": 1}, "method": "One abrupt interface between two stoichiometric slabs in vacuum, at 0 K, with the film strained to the substrate. Indices are on the axes of each space group's standard setting. Each crystal was relaxed beforehand in r²SCAN+rVV10 in VASP. The learned potential PET-MAD ranked its faces and endings, and with D3 chose the arrangement, and but for magnetic metals and some other magnets set the film's thinning and inner displacements and each slab's far face, which DFT holds as they are. r²SCAN+rVV10 in our DFT code (PAW, 480 eV, dipole correction) relaxed up to 6 Å on each side of the interface, and the same atoms of each slab alone, for up to three pairs of endings. The values are those of the pair with the highest work of separation less the cost of its two cuts, which is the potential's less what the bare slabs gain in DFT. Band edges are those of the unstrained bulk crystals in HSE06, plus any spin–orbit shift from r²SCAN in VASP, lined up by the atoms' potentials in each slab's middle, and followed to the interface along any field there.", "check_against_measurements": {"summary": "The barriers were compared with published measurements on 249 pairs, whatever face was measured and with a pair's two barriers related by its measured gap, and were 0.45 eV off for electrons and 0.53 for holes (root mean square), with the largest misses on wide gaps. Their differences between two substrates under one metal beat predicting none, though for electrons only narrowly without the gaps of over 5 eV, but those between two metals on one substrate didn't: they were 0.44 eV off against 0.38, though 70% of those measured at 0.2 eV or more had the right sign. The works were compared with those of 62 pairs, mostly from liquid drops on ceramics or glass and then raised by 28% (the median by which the solid metals' calculated surface energies exceed their liquids' measured surface tensions), and were 0.76 J/m² too high on average, most of all on nitrides, SiC and diamond, and their differences were worse than predicting none (1.04 against 0.54 J/m²). The dipole is unchecked. Where two metals' barriers were calculated to differ by 0.65 eV or more, the measured difference was typically a third of that, so a ranking of metals is the calculation's, and may not hold in real contacts. The 25 electron barriers that were calculated at 0.6 eV or less, with 1.5 eV or more for holes, were 0.5 eV too low on average. About a fifth of the library was added after this comparison: most of its magnets, ordered alloys and semimetals, every crystal of over 24 atoms, and those with Pr, Nd or a noble gas. Eleven electron barriers with those metals, seven of them Cr's, were then 0.77 eV off, or 0.43 without Cr on BN, which was 2.2 eV too low. Three more were stopped unfinished.", "properties": {"electron barrier": {"bar": "missed, with an error in a change of substrate of 0.63 eV, against a bar of 0.40 and 1.31 for predicting no change", "least_change_taken_as_resolved": "0.65 eV"}, "hole barrier": {"bar": "missed, with an error in a change of substrate of 0.80 eV, against a bar of 0.40 and 1.71 for predicting no change", "least_change_taken_as_resolved": "0.8 eV"}}, "failed": {"a barrier's change between two metals on one substrate": "an error of 0.44 eV, against a bar of 0.40 and 0.38 for predicting no change", "work of separation": "an error in a change of 1.04 J/m², against a bar of 0.45 and 0.54 for predicting no change"}}, "known_limit": "Against measurements of liquid metals on crystals with a gap, this method's works of separation did worse than predicting no change. They are those of ideal, clean faces, and can be many times the measured ones, above all on diamond, SiC and nitrides. Our DFT code often warns that a k-mesh, which is shifted off Γ, lacks the crystal's symmetry. For 107 bulk crystals with that warning, the HSE06 gaps were within 0.1 eV of VASP's. Its effect on the slabs is untested.", "warnings": ["Nothing tests how far the two crystals would react in time, or whether this interface could be grown. Other faces, endings or oxygen contents can give very different values."], "caution": "Some of these results are doubtful; see the notes after them.", "substrate": {"formula": "BN", "space_group": "F-43m", "lattice_lengths_A": [3.611, 3.611, 3.611], "face": "(100)", "cells_in_the_ending": 2, "outer_planes_before_relaxing": "B, N₂ at 0.9 Å, B₂ at 1.8 Å, N₂ at 2.7 Å", "on_the_relaxed_bare_face": "each element's outermost atom lies at a depth of 0.0 Å for B and 0.4 Å for N", "hse06_gap_eV": 5.79, "r2scan_rvv10_gap_without_spin_orbit_coupling_eV": 4.96, "spin_orbit_coupling_included": false, "bare_ionisation_energy_eV": 6.32, "bare_electron_affinity_eV": 0.53}, "film": {"formula": "IrGe", "space_group": "Pnma", "lattice_lengths_A": [5.56, 3.551, 6.255], "face": "(001)", "cells_in_the_ending": 1, "outer_planes_before_relaxing": "Ge, Ir at 0.8 Å, Ir at 1.3 Å, Ge at 2.2 Å", "on_the_relaxed_bare_face": "each element's outermost atom lies at a depth of 0.0 Å for Ge and 0.7 Å for Ir", "note": "The lattice lengths are the unstrained crystal's, and the bare levels the strained film's.", "bare_work_function_eV": 4.72}, "fit": "2 cells of IrGe(001) on 6 of BN(100), with [010] along [001], in 39.1 Å² and 128 atoms; the film is strained by +1.7% and −2.6% in the plane and +0.6% along its normal", "values": {"electron_barrier_eV": 3.9, "hole_barrier_eV": 1.9, "work_of_separation_J_per_m2": 2.86, "shortest_distance_across_A": 1.89, "interface_dipole_eV": 0.29}, "standard_errors": {}, "definitions": {"electron_barrier_eV": "The substrate's conduction edge less the Fermi level.", "hole_barrier_eV": "The Fermi level less the substrate's valence edge.", "work_of_separation_J_per_m2": "The energy to part the interface into two relaxed slabs, with the film still strained.", "shortest_distance_across_A": "The shortest distance between an atom of the substrate and one of the film.", "interface_dipole_eV": "How far joining raises the film's levels against the substrate's, from where a common vacuum level puts them."}, "search": ["the learned potential PET-MAD, with D3's dispersion, relaxed 32 placings of 2 pairs of endings, and has a work of separation of 3.07 J/m² for this one", "BN(100) is made neutral by a partly filled outer plane, and ends, before relaxing and in 2 cells of its face, in B, N₂ at 0.9 Å, B₂ at 1.8 Å, N₂ at 2.7 Å", "IrGe ends, before relaxing and in one cell of its face, in Ge, Ir at 0.8 Å, Ir at 1.3 Å, Ge at 2.2 Å"], "other_endings": [], "bonding": "shortest distance across 1.89 Å (Ge–N, the film's atom first); contacts within 1.17 times their covalent radii and 0.7 Å of both atoms' shortest: Ge–N 10.2 per nm² at 1.89–2.08 Å, Ir–B 12.8 per nm² at 1.98–2.52 Å", "structure": {"cell_A": [[2.553, 2.553, 0.0], [-7.659, 7.659, 0.0], [0.0, 0.0, 40.32]], "symbols": "B N N B B N N B B N N B B N N B B N N B B N N B B N N B B N N B B N N B B N N B B N N B B N N B B N N B B N N B B N N B B N N B B N N B B N N B B N N B B N N B B N N B B N N B B N N B B N N B Ge Ir Ir Ge Ge Ir Ir Ge Ge Ir Ir Ge Ge Ir Ir Ge Ge Ir Ir Ge Ge Ir Ir Ge Ge Ir Ir Ge Ge Ir Ir Ge", "substrate_atoms": 96, "positions_from_the_learned_potential_A": [[2.55, 2.55, 7.19], [-0.0, 3.84, 7.57], [-0.0, 1.27, 7.57], [-1.28, 3.83, 8.47], [-1.28, 1.28, 8.47], [-1.26, 2.55, 9.38], [1.26, 2.55, 9.38], [-7.66, 7.66, 10.29], [0.0, 2.55, 10.29], [0.0, 3.83, 11.18], [0.0, 1.28, 11.18], [-1.28, 3.83, 12.08], [-1.28, 1.28, 12.08], [-1.28, 2.55, 12.98], [1.28, 2.55, 12.98], [0.0, 0.0, 13.89], [0.0, 2.55, 13.89], [0.0, 3.83, 14.79], [0.0, 1.28, 14.79], [1.28, 1.28, 15.69], [-1.28, 1.28, 15.69], [-1.28, 2.55, 16.59], [1.28, 2.55, 16.59], [-7.65, 7.66, 17.49], [0.0, 2.54, 17.48], [0.0, 3.82, 18.37], [0.01, 1.26, 18.37], [1.28, 1.28, 19.32], [1.31, 3.78, 19.28], [-1.21, 2.5, 20.13], [1.21, 2.56, 20.15], [0.03, 2.49, 20.99], [-0.0, 5.11, 7.19], [-2.55, 6.39, 7.57], [-2.55, 3.82, 7.57], [-3.83, 6.38, 8.47], [-3.83, 3.83, 8.47], [-3.82, 5.11, 9.38], [-1.29, 5.11, 9.38], [-2.55, 2.55, 10.29], [-2.55, 5.11, 10.29], [-2.55, 6.38, 11.18], [-2.55, 3.83, 11.18], [-3.83, 6.38, 12.08], [-3.83, 3.83, 12.08], [-3.83, 5.11, 12.98], [-1.28, 5.11, 12.98], [-2.55, 2.55, 13.89], [-2.55, 5.11, 13.89], [-2.55, 6.38, 14.79], [-2.55, 3.83, 14.79], [-1.28, 3.83, 15.69], [-3.83, 3.83, 15.69], [-3.83, 5.11, 16.59], [-1.28, 5.11, 16.59], [0.0, 5.09, 17.48], [-2.55, 5.11, 17.49], [-2.56, 6.4, 18.4], [-2.55, 3.82, 18.38], [-1.26, 3.8, 19.25], [-3.82, 3.84, 19.26], [-3.78, 5.1, 20.18], [-1.31, 5.1, 20.15], [-2.54, 5.17, 20.93], [-2.56, 7.66, 7.19], [-5.11, 8.95, 7.57], [-5.11, 6.38, 7.57], [1.28, 1.28, 8.47], [-6.38, 6.38, 8.47], [-6.37, 7.66, 9.38], [-3.84, 7.66, 9.38], [-5.11, 5.11, 10.29], [-5.11, 7.66, 10.29], [-5.11, 8.94, 11.18], [-5.11, 6.38, 11.18], [1.28, 1.28, 12.08], [-6.38, 6.38, 12.08], [-6.38, 7.66, 12.98], [-3.83, 7.66, 12.98], [-5.11, 5.11, 13.89], [-5.11, 7.66, 13.89], [-5.11, 8.94, 14.79], [-5.11, 6.38, 14.79], [-3.83, 6.38, 15.69], [-6.38, 6.38, 15.69], [-6.38, 7.66, 16.59], [-3.83, 7.66, 16.59], [-5.11, 5.12, 17.49], [-5.11, 7.67, 17.5], [-5.1, 8.95, 18.39], [-5.11, 6.39, 18.41], [-3.85, 6.41, 19.3], [-6.42, 6.42, 19.34], [-6.33, 7.7, 20.19], [-3.89, 7.69, 20.23], [-5.17, 7.65, 21.03], [-1.79, 3.92, 33.13], [-1.65, 6.35, 32.44], [0.28, 4.41, 31.99], [0.15, 1.99, 31.18], [-0.92, 5.6, 30.18], [-1.04, 3.16, 29.38], [0.88, 1.25, 28.85], [0.97, 3.71, 28.04], [-1.75, 3.9, 27.03], [-1.73, 6.31, 26.2], [0.31, 4.43, 25.72], [0.23, 1.94, 24.79], [-3.02, 3.39, 24.07], [-0.8, 3.31, 23.0], [0.94, 1.23, 22.47], [0.07, 4.94, 21.53], [-5.62, 7.75, 33.13], [2.18, 2.52, 32.44], [-3.55, 8.24, 31.99], [-3.68, 5.82, 31.18], [-4.75, 9.43, 30.18], [-4.86, 6.99, 29.38], [-2.95, 5.08, 28.85], [-2.86, 7.54, 28.04], [-5.58, 7.73, 27.03], [2.18, 2.54, 26.19], [-3.63, 8.29, 25.66], [-3.85, 5.91, 25.06], [-4.75, 9.51, 23.8], [-4.84, 7.02, 23.03], [-2.51, 5.51, 22.91], [-2.63, 7.64, 21.72]], "relaxed_positions_A": [[2.55, 2.55, 7.19], [-0.0, 3.84, 7.57], [-0.0, 1.27, 7.57], [-1.28, 3.83, 8.47], [-1.28, 1.28, 8.47], [-1.26, 2.55, 9.38], [1.26, 2.55, 9.38], [-7.66, 7.66, 10.29], [0.0, 2.55, 10.29], [0.0, 3.83, 11.18], [0.0, 1.28, 11.18], [-1.28, 3.83, 12.08], [-1.28, 1.28, 12.08], [-1.28, 2.55, 12.98], [1.28, 2.55, 12.98], [0.0, 0.0, 13.89], [0.0, 2.55, 13.89], [0.0, 3.83, 14.79], [0.0, 1.28, 14.79], [1.28, 1.28, 15.69], [-1.28, 1.28, 15.69], [-1.28, 2.55, 16.59], [1.28, 2.55, 16.59], [-7.65, 7.66, 17.5], [0.0, 2.54, 17.49], [0.0, 3.83, 18.38], [0.01, 1.25, 18.38], [1.28, 1.28, 19.33], [1.31, 3.78, 19.29], [-1.2, 2.5, 20.16], [1.22, 2.55, 20.18], [0.06, 2.49, 21.01], [-0.0, 5.11, 7.19], [-2.55, 6.39, 7.57], [-2.55, 3.82, 7.57], [-3.83, 6.38, 8.47], [-3.83, 3.83, 8.47], [-3.82, 5.11, 9.38], [-1.29, 5.11, 9.38], [-2.55, 2.55, 10.29], [-2.55, 5.11, 10.29], [-2.55, 6.38, 11.18], [-2.55, 3.83, 11.18], [-3.83, 6.38, 12.08], [-3.83, 3.83, 12.08], [-3.83, 5.11, 12.98], [-1.28, 5.11, 12.98], [-2.55, 2.55, 13.89], [-2.55, 5.11, 13.89], [-2.55, 6.38, 14.79], [-2.55, 3.83, 14.79], [-1.28, 3.83, 15.69], [-3.83, 3.83, 15.69], [-3.83, 5.11, 16.59], [-1.28, 5.11, 16.59], [0.0, 5.1, 17.49], [-2.55, 5.11, 17.49], [-2.56, 6.4, 18.41], [-2.55, 3.82, 18.39], [-1.26, 3.8, 19.27], [-3.83, 3.84, 19.27], [-3.8, 5.09, 20.19], [-1.31, 5.11, 20.17], [-2.55, 5.17, 20.93], [-2.56, 7.66, 7.19], [-5.11, 8.95, 7.57], [-5.11, 6.38, 7.57], [1.28, 1.28, 8.47], [-6.38, 6.38, 8.47], [-6.37, 7.66, 9.38], [-3.84, 7.66, 9.38], [-5.11, 5.11, 10.29], [-5.11, 7.66, 10.29], [-5.11, 8.94, 11.18], [-5.11, 6.38, 11.18], [1.28, 1.28, 12.08], [-6.38, 6.38, 12.08], [-6.38, 7.66, 12.98], [-3.83, 7.66, 12.98], [-5.11, 5.11, 13.89], [-5.11, 7.66, 13.89], [-5.11, 8.94, 14.79], [-5.11, 6.38, 14.79], [-3.83, 6.38, 15.69], [-6.38, 6.38, 15.69], [-6.38, 7.66, 16.59], [-3.83, 7.66, 16.59], [-5.11, 5.12, 17.5], [-5.11, 7.67, 17.51], [-5.1, 8.95, 18.4], [-5.12, 6.38, 18.42], [-3.86, 6.4, 19.31], [-6.42, 6.42, 19.35], [-6.35, 7.69, 20.22], [-3.9, 7.69, 20.24], [-5.18, 7.63, 21.04], [-1.77, 3.95, 33.2], [-1.63, 6.37, 32.5], [0.31, 4.43, 32.06], [0.17, 2.01, 31.25], [-0.9, 5.63, 30.24], [-1.01, 3.18, 29.44], [0.91, 1.27, 28.92], [0.99, 3.73, 28.11], [-1.73, 3.92, 27.1], [-1.68, 6.35, 26.28], [0.32, 4.46, 25.81], [0.23, 1.96, 24.85], [-3.11, 3.29, 24.1], [-0.82, 3.32, 23.03], [0.92, 1.25, 22.56], [0.08, 4.93, 21.55], [-5.6, 7.78, 33.2], [2.2, 2.54, 32.5], [-3.52, 8.26, 32.06], [-3.66, 5.84, 31.25], [-4.73, 9.45, 30.24], [-4.84, 7.01, 29.44], [-2.92, 5.1, 28.92], [-2.84, 7.56, 28.11], [-5.56, 7.75, 27.1], [2.18, 2.55, 26.26], [-3.6, 8.32, 25.74], [-3.79, 5.93, 25.1], [-4.72, 9.5, 23.84], [-4.82, 7.05, 23.06], [-2.59, 5.43, 22.9], [-2.65, 7.64, 21.73]], "largest_force_eV_per_A": 0.191}, "notes_on_the_results": {"warnings": ["BN's bare levels, and so the dipole, are those of its partly filled plane, and may be far from a real surface's. So may the line-up, where the crystals hardly bond.", "The joined cell has rearranged, moving an atom of Ge in IrGe by 1.5 Å, and another search could end elsewhere."]}, "run_times": ["structure search with the learned potential PET-MAD and D3 (128 atoms): 594 s on 16 vCPUs (AMD EPYC).", "r²SCAN+rVV10 potentials and edges of a bulk crystal in our DFT code (2 atoms): 5 s on 16 vCPUs (AMD EPYC).", "HSE06 band edges of a bulk crystal in our DFT code (2 atoms): 6 s on 16 vCPUs (AMD EPYC).", "r²SCAN+rVV10 relaxation of a slab in our DFT code, 4 runs (32 to 128 atoms): 45 to 660 s each on 16 vCPUs (AMD EPYC, Intel Xeon).", "r²SCAN+rVV10 single point of a slab in our DFT code, 3 runs (32 to 128 atoms): 101 to 193 s each on 16 vCPUs (AMD EPYC, Intel Xeon)."]}